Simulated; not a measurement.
{"series": "Adsorption of the disubstituted silanes, SiH2X2, on hydroxylated hexagonal La₂O₃(0001), with 10.0 OH per nm²", "what_changes": "the group X", "about": "These values are gathered from the members' own records, and the series may have further members that aren't given here. A pair of members is compared in the methods that have both. The methods disagree on it if two put it in opposite orders, each by more than any stated margin, and it's otherwise too close to tell if one is within that margin. Signs are counted likewise. A percentage is null where the mean size is within the margin. Agreement between methods doesn't show that they're right.", "quantities": [{"quantity": "adsorption energy, in eV", "methods_and_checks": ["Plane-wave PAW DFT, with one adsorbate in a periodic slab's cell. A learned potential proposed the poses, r²SCAN+rVV10 relaxed the best, and the other functionals took its lowest structure, which they relaxed again on metals and left as it was elsewhere, so another form may be lower in them. Each value is for the lowest structure found in which the adsorbate stays whole, counted from the clean slab and the free adsorbate, and is negative for binding. A member that reacted in every start, or in effect in its lowest structure, is missing. Reactions weren't searched for and no barrier was calculated, so a member with no remark on a lower product may be only metastable too. Members can also differ in their cell, as each one's coverage shows, and unlike surfaces in their slab's thickness and in how fully they're ended."], "members": [{"member": "SiH2Cl2", "note": "0.8 per nm²; Si bonded to the surface's O at 1.64 Å, hydrogen-bonded, with 1 Si–Cl bond much stretched, with 2 La–O bonds of the slab opened; counted from a metastable form of the clean slab; the search also met a lower product of a reaction, at -3.37 eV in r²SCAN+rVV10; its class is unchecked against measurements; its own record has a doubt", "r²SCAN+rVV10": -2.05, "rev-vdW-DF2": -1.82, "RPBE-D3": -1.75, "HSE06-D3": -2.31, "ωB97M-V": -2.0}, {"member": "SiH2I2", "note": "0.8 per nm²; Si bonded to the surface's O at 1.70 Å, hydrogen-bonded, with 1 I–Si bond much stretched, with 1 La–O bond of the slab opened; counted from a metastable form of the clean slab; the search also met a lower product of a reaction, at -3.26 eV in r²SCAN+rVV10; its class is unchecked against measurements; its own record has a doubt", "r²SCAN+rVV10": -1.4, "rev-vdW-DF2": -1.2, "RPBE-D3": -1.24, "HSE06-D3": -1.78, "ωB97M-V": -1.35}, {"member": "SiH2(NEt2)2", "note": "0.8 per nm²; Si bonded to the surface's O at 1.71 Å, hydrogen-bonded, with 3 La–O bonds of the slab opened; counted from a metastable form of the clean slab; its class is unchecked against measurements", "r²SCAN+rVV10": -1.45, "rev-vdW-DF2": -1.11, "RPBE-D3": -1.14, "HSE06-D3": -1.71, "ωB97M-V": -1.44}, {"member": "SiH2(NHtBu)2", "note": "0.8 per nm²; Si bonded to the surface's O at 1.73 Å, hydrogen-bonded, with 2 La–O bonds of the slab opened; counted from a metastable form of the clean slab; its class is unchecked against measurements", "r²SCAN+rVV10": -1.25, "rev-vdW-DF2": -0.95, "RPBE-D3": -1.01, "HSE06-D3": -1.55, "ωB97M-V": -1.24}], "agreement": {"margin": 0.05, "all methods": {"on_each_member's_sign": {"agree": 4, "disagree": 0}, "on_each_pair's_order": {"agree": 5, "disagree": 1}}, "rev-vdW-DF2 against r²SCAN+rVV10": {"on_each_member's_sign": {"agree": 4, "disagree": 0}, "on_each_pair's_order": {"agree": 5, "disagree": 0, "too_close_to_tell": 1}, "mean_difference": 0.267, "mean_absolute_difference_as_percent_of_the_mean_size": 17.4, "mean_absolute_difference_in_changes_between_members_as_percent_of_their_mean_size": 20.0}, "RPBE-D3 against r²SCAN+rVV10": {"on_each_member's_sign": {"agree": 4, "disagree": 0}, "on_each_pair's_order": {"agree": 5, "disagree": 0, "too_close_to_tell": 1}, "mean_difference": 0.252, "mean_absolute_difference_as_percent_of_the_mean_size": 16.4, "mean_absolute_difference_in_changes_between_members_as_percent_of_their_mean_size": 20.8}, "HSE06-D3 against r²SCAN+rVV10": {"on_each_member's_sign": {"agree": 4, "disagree": 0}, "on_each_pair's_order": {"agree": 5, "disagree": 0, "too_close_to_tell": 1}, "mean_difference": -0.3, "mean_absolute_difference_as_percent_of_the_mean_size": 19.5, "mean_absolute_difference_in_changes_between_members_as_percent_of_their_mean_size": 16.3}, "ωB97M-V against r²SCAN+rVV10": {"on_each_member's_sign": {"agree": 4, "disagree": 0}, "on_each_pair's_order": {"agree": 5, "disagree": 0, "too_close_to_tell": 1}, "mean_difference": 0.03, "mean_absolute_difference_as_percent_of_the_mean_size": 2.0, "mean_absolute_difference_in_changes_between_members_as_percent_of_their_mean_size": 6.5}}}]}